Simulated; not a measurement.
{"formula": "Ti3Ir4Al8", "space_group": "Fm-3m", "property": "Bader charges", "method": {"name": "r²SCAN, with Bader's analysis of the density", "program": "our DFT code", "known_error": "In our tests on over 100 crystals, our DFT code's and VASP's mean charges of an element differed by 0.01 e in the median, and by about 0.3 e at most, in perchlorates, where our DFT code's match a calculation with all the electrons."}, "notes": ["Sites are numbered by element in the order of the structure's list, and are given only where an element's atoms differ by 0.05 e or more.", "A Bader charge is not an oxidation state: in a salt it's usually smaller, and in an alloy it also counts how the atoms share the space.", "Our own script averages the atoms' charges, and gives any maximum of the density on a bond between two like atoms of a non-metal or metalloid to those atoms.", "Electrons between the atoms, as in an electride, count as an atom's unless the density has a maximum there.", "The values leave out spin–orbit coupling."], "caution": "The crystal's structure or ground state is in some doubt; see the notes after the results.", "values": {"mean_charges_e": {"Ti": 1.37, "Ir": -4.78, "Al": 1.88}, "charges_of_unlike_sites_e": {"Ir1": -2.67, "Ir2": -4.86, "Ir3": -5.12, "Al1": 1.79, "Al2": 1.96}, "mean_basin_volumes_Å3": {"Ti": 10.5, "Ir": 35.1, "Al": 6.3}}, "structure": {"cell": {"a": 12.123}, "sites": [["Ti", "24e", 0.2092, 0, 0], ["Ir", "4a", 0, 0, 0], ["Ir", "4b", 0.5, 0.5, 0.5], ["Ir", "24d", 0, 0.25, 0.25], ["Al", "32f", 0.157, 0.157, 0.157], ["Al", "32f", 0.3787, 0.3787, 0.3787]], "relaxed_in": "r²SCAN", "starting_structure": "a guess, made by putting other elements into another crystal's structure, and relaxing or resizing it with learned potentials"}, "ground_state": {"method": "r²SCAN", "program": "our DFT code", "energy_above_hull_meV_per_atom": 0, "magnetic_order": "antiferromagnetic"}, "notes_on_the_results": {"notes": ["The remaining notes are on the crystal's structure and ground state.", "Only some starts reach its moments, and DFT often gives such a metal moments that the real one lacks, so this one's may not be real."]}, "run_times": {"this_property": ["Our DFT code, r²SCAN single point with Bader charges (60 atoms, 108 k-points, spin-polarised): 3.0 min on 16 vCPUs (AMD EPYC)."]}}